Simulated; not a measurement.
{"formula": "ZrNiGe", "space_group": "F-43m", "property": "Seebeck coefficient against doping and temperature", "of": {"carriers": "electrons"}, "method": {"name": "Boltzmann equation at a constant relaxation time, on HSE06's bands with spin–orbit coupling, as our own script fitted them to its levels and r²SCAN's", "program": "The DFT code and BoltzTraP2 26.3.1", "known_error": "In our tests on 16 doped crystals with gaps under 1 eV in r²SCAN, it missed 66 measured coefficients by 20 μV/K in the median, and nine in ten by under 70."}, "notes": ["BoltzTraP2 interpolated the bands from 165 k-points that symmetry leaves distinct, and misses further points near the edges by about 2 meV.", "In an intermetallic compound of a transition metal, HSE06 can make the gap far too wide.", "Each mass is that of one parabolic band with as many electrons and the same conductivity or Seebeck coefficient. Those are of the electrons alone, and count the undoped crystal's own among them.", "While one sign of carrier conducts, the coefficient depends on how the relaxation time changes with energy, and not on its length. The second set of values has scattering in proportion to the density of states, which in doped crystals missed measurements by more, nearly always falling short, and sometimes had the wrong sign.", "The highest power factor is sought among the dopings of 10¹⁷ to 10²¹ per cm³ that give the coefficient the carriers' own sign, and leave the Fermi level within 0.5 eV of the gap.", "Doping only moves the Fermi level in the static crystal's bands, which is crude at 10²¹ per cm³. Phonon drag and polarons are left out, and whether the crystal can be so doped or so heated isn't calculated.", "The remaining notes are on the crystal's structure and ground state.", "In an intermetallic compound, boride, carbide or silicide of a transition metal, the gap in r²SCAN can be too wide as well as too narrow."], "caution": "Some of these results are doubtful; see the notes after them.", "values": {"net_doping_per_cm3": [1e+18, 1e+19, 1e+20, 1e+21], "seebeck_coefficient_microvolt_per_K": {"300 K": [-549, -352, -165, -44], "600 K": [-631, -438, -244, -85], "900 K": [-279, -466, -293, -118]}, "seebeck_coefficient_with_scattering_by_density_of_states_microvolt_per_K": {"300 K": [-504, -308, -129, -27], "600 K": [-589, -394, -203, -56], "900 K": [-362, -430, -249, -83]}, "conductivity_over_relaxation_time_1e18_per_ohm_m_s": {"300 K": [0.057, 0.56, 5.6, 52], "600 K": [0.055, 0.55, 5.5, 51], "900 K": [0.16, 0.55, 5.3, 50]}, "undoped_seebeck_coefficient_microvolt_per_K": {"600 K": -177, "900 K": -131}, "undoped_seebeck_coefficient_with_scattering_by_density_of_states_microvolt_per_K": {"600 K": -355, "900 K": -260}, "undoped_conductivity_over_relaxation_time_1e18_per_ohm_m_s": {"600 K": 0.0055, "900 K": 0.14}, "undoped_carriers_of_each_sign_per_cm3": {"600 K": 6.1e+16, "900 K": 1.6e+18}, "fermi_level_above_the_conduction_band_bottom_eV": {"300 K": [-0.1, -0.04, 0.04, 0.23], "600 K": [-0.26, -0.14, 0.0, 0.22], "900 K": [-0.37, -0.25, -0.06, 0.2]}, "conductivity_mass_in_electron_masses": {"300 K": [0.5, 0.5, 0.5, 0.54], "600 K": [0.51, 0.51, 0.52, 0.55], "900 K": [0.53, 0.53, 0.53, 0.56]}, "seebeck_mass_in_electron_masses": {"300 K": [1.5, 1.5, 1.5, 1.5], "600 K": [1.5, 1.5, 1.5, 1.5], "900 K": [1.5, 1.5, 1.5, 1.5]}, "highest_power_factor_over_relaxation_time_1e10_W_per_m_K2_s": {"300 K": 16, "600 K": 42, "900 K": 72}, "doping_at_that_power_factor_per_cm3": {"300 K": 2e+20, "600 K": 4e+20, "900 K": 7e+20}, "seebeck_coefficient_at_that_power_factor_microvolt_per_K": {"300 K": -133, "600 K": -140, "900 K": -144}, "gap_of_these_bands_eV": 0.82}, "structure": {"cell": {"a": 5.856}, "sites": [["Zr", "4a", 0, 0, 0], ["Ni", "4c", 0.25, 0.25, 0.25], ["Ge", "4b", 0.5, 0.5, 0.5]], "relaxed_in": "r²SCAN", "starting_structure": "a guess, made by putting other elements into another crystal's structure, and relaxing or resizing it with learned potentials"}, "ground_state": {"method": "r²SCAN", "program": "dft", "energy_above_hull_meV_per_atom": 0, "magnetic_order": "none"}, "notes_on_the_results": {"notes": ["The bands are r²SCAN's, corrected by a fit to HSE06's own levels at 58 k-points. Near the edges the fit misses a point that is left out of it by about 2 meV, on average.", "The bands have a gap of 0.82 eV, against a gap of 0.81 eV in r²SCAN with spin–orbit coupling.", "Within 0.3 eV of their bottom, the conduction bands have minima at X (3 valleys). Valleys with a barrier of under 15 meV between them count as one.", "The undoped crystal's own electrons and holes change the coefficient by 10 μV/K or more up to 10¹⁹ per cm³ at 900 K, and the second set's often at heavier doping and lower temperature too. Those values hang on the gap, and on giving electrons and holes the same relaxation time.", "The undoped values hang on the gap, and the coefficient above all on the assumption that electrons and holes have the same relaxation time. At 600 K they hold only for a perfect crystal, since a real one's defects can outnumber so few carriers. At 300 K the gap is too wide for the sums to give them."]}, "run_times": {"this_property": ["r²SCAN+SOC single point with band energies, 5 runs (3 atoms, 7×7×7 k-mesh): from 8 s (bands at 10 k-points) to 14 s (bands at 83 k-points) on 4 vCPUs (Intel Xeon), summing to 54 s.", "Gaussian-process model of a hybrid's correction to the bands, 3 runs: 1 to 2 s each on 4 vCPUs (AMD EPYC), summing to 5 s.", "HSE06+SOC single point with band energies, 2 runs (3 atoms, 5×5×5 k-mesh, light settings): 39 s (bands at 20 k-points) and 67 s (bands at 28 k-points) on 16 vCPUs (Intel Xeon).", "BoltzTraP2, band interpolation and Boltzmann transport (3 atoms, 8 bands, 165 irreducible k-points): 19 s on 4 vCPUs (AMD EPYC).", "BoltzTraP2, band interpolation and search for valleys (3 atoms, 8 bands, 165 irreducible k-points): 27 s on 4 vCPUs (AMD EPYC).", "Together these used 35 vCPU-minutes."]}}